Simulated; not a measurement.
{"formula": "RbLu(SeO3)2", "space_group": "P6_3mc", "property": "effective masses", "method": {"name": "r²SCAN without spin–orbit coupling or phonons, as the bare bands' conductivity masses, averaged over each edge's carriers at 300 K", "program": "The DFT code and BoltzTraP2 26.3.1", "known_error": "We have no test on bands as narrow as its holes', whose masses depend strongly on the functional, and whose real carriers often hop as small polarons, while in our tests the electrons' masses of 12 semiconductors were 8% off HSE06's."}, "notes": ["A carrier's mass is the harmonic mean over directions.", "The distance to the next band is the least at one k-point, among the states within 0.1 eV of the edge.", "r²SCAN puts lutetium's filled 4f level too high, so it may form the valence top here or mix into it, where a real crystal's doesn't.", "Coordinates of k are in the reciprocal axes of the conventional cell.", "The remaining notes are on the crystal's structure and ground state.", "The gap in r²SCAN is typically 20 to 30% too narrow, by our tests."], "structure": {"cell": {"a": 5.765, "c": 12.327}, "sites": [["Rb", "2b", "1/3", "2/3", 0], ["Lu", "2b", "1/3", "2/3", 0.3094], ["Se", "2a", 0, 0, 0.3512], ["Se", "2b", "1/3", "2/3", 0.65], ["O", "6c", 0.1523, 0.8477, 0.4142], ["O", "6c", 0.4862, 0.5138, 0.7096]], "relaxed_in": "r²SCAN", "starting_structure": "a guess, made by putting other elements into another crystal's structure, and relaxing or resizing it with learned potentials"}, "values": {"electron_mass_mₑ": 1.6, "electron_masses_by_direction_mₑ": {"in the ab plane": 1.4, "along c": 2.2}, "electron_density_of_states_mass_mₑ": 5.2, "effective_density_of_conduction_states_at_300_K_per_cm3": 2.9e+20, "conduction_bottom_at": "near k = (0.38, 0, 0)", "distance_to_the_next_conduction_band_eV": 0.0, "hole_mass_mₑ": 3.2, "hole_masses_by_direction_mₑ": {"in the ab plane": 4.6, "along c": 2.0}, "hole_density_of_states_mass_mₑ": 5.3, "effective_density_of_valence_states_at_300_K_per_cm3": 3.1e+20, "valence_top_at": "Γ", "distance_to_the_next_valence_band_eV": 0.04}, "ground_state": {"method": "r²SCAN", "program": "dft", "energy_above_hull_meV_per_atom": 0, "magnetic_order": "none"}, "run_times": {"this_property": ["r²SCAN single point with band energies, 2 runs (20 atoms, 32 k-points): 13 s (bands at 1 k-point) and 34 s (bands at 24 k-points) on 4 vCPUs (Intel Xeon).", "r²SCAN single point with band energies, 5 runs (20 atoms, 32 k-points): from 10 s (bands at 39 k-points) to 1.9 min (bands at 320 k-points) on 16 vCPUs (Intel Xeon), summing to 4.5 min.", "BoltzTraP2, band interpolation and Boltzmann transport (20 atoms, 10 bands, 267 irreducible k-points): 17 s on 4 vCPUs (AMD EPYC).", "Together these used 77 vCPU-minutes."]}}